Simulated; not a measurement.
{"series": "Thermal ALD on tetragonal WSi₂(112) from W((CH3)3CN)2(N(CH3)2)2", "what_changes": "the co-reactant", "about": "These values are gathered from the members' own records, and the series may have further members that aren't given here. A pair of members is compared in the methods that have both. The methods disagree on it if two put it in opposite orders, each by more than any stated margin, and it's otherwise too close to tell if one is within that margin. Signs are counted likewise. A percentage is null where the mean size is within the margin. Agreement between methods doesn't show that they're right.", "quantities": [{"quantity": "the width of the film's window of self-limited growth up to 400 °C, in K (25 for each temperature in it)", "methods_and_checks": ["Our own mean-field simulations of thermal ALD on one face of the film, every 25 °C from 50 to 650 °C, with rate constants from plane-wave DFT: rev-vdW-DF2's structures and vibrations, and each functional's single points. Doses are 10 Pa of the precursor for 2 s and 100 Pa of each co-reactant for 10 s. optB88-vdW is close kin to rev-vdW-DF2, and RPBE has no dispersion, which can give a molecule a false barrier to landing. The model has only the film's own surface and buries free carbon only where a quantity says so, so it can miss the decomposition that ends a real window. It assumes that by-products never return, so that an uphill cycle can run, that a dose of Si or B limits itself, and that just one layer of a compound film can react in a cycle, and mixes freely. It also assumes that H and a co-reactant's own species don't crowd the precursor's, though in DFT's layers they do. Many windows rest on that, so a note gives rev-vdW-DF2's value with shared crowding where it differs. Each cycle has its own list of steps, whose choice can change a carbon-bearing precursor's growth hundreds of times, and decide whether there is any. A full layer can jam, since a step's products need their whole size in it, which can give a false lack of growth. Growth can be very sensitive to those sizes: making one residue 7% smaller cut one cycle's a hundredfold, and giving fragments that differ only in H their own sizes, in place of one, moved some onsets by over 200 K, in several functionals alike. Growth counts as the film's where it's near its composition, the precursor doesn't go on depositing with its residues, and no one foreign solid stays favoured, with over one atom a nm² of its foreign elements on the face, through all the doses (in unlimited growth, the precursor's) of the last cycle, or of most of the last ones where they swing. One usually is after some dose, so a real film may be impure. Growth doesn't count as self-limited where a longer dose of the precursor, or of a co-reactant with Al or Zn, was found to raise the deposit steeply, to several layers. All four functionals put every checked deposition from a halide, a carbonyl or RuO4 too far uphill, by about half of its enthalpy's mean size, so a lack of growth, or etching, may be false even where they agree. This model missed our pass mark against published processes (70% of each outcome right, and temperatures within 50 K, better than guessing their median and 75% in order). So did an earlier version, whose cases guided its changes. It ran at its own doses, on flat faces, and is fitted to no case, but wasn't built blind to any. Growth counted, self-limited or not, at any temperature that the paper tried, unless one foreign solid stayed favoured. The figures are rev-vdW-DF2's. Its new cases are too few for a pass. Of 6 processes that grew the metal, it grew it in 3, but all of those are just old cases with one more dose. In 6 that grew an oxide or a nitride, it grew no metal, but nothing else either. For 7 precursors, its temperatures of decomposition were a mean 219 K from the published ones (42% of the absolute temperature; +162 K with its sign), or 120 K (23%; +40 K) if their carbon can become graphite, against 85 K for guessing their median. Many of the published ones are only upper bounds, and one is disputed. On the old cases, which are no test of the changes, it grew the metal in 19 of the 24 that did (RPBE in 4, and rev-vdW-DF2 in 2 if every adsorbate crowds every other), and wrongly in 3 of the 11 that didn't. It was off by 78 K (16%; +58 K) in 18 lowest reported temperatures of growth, against 47 K for guessing, and by 267 K (50%; +255 K) in 8 of decomposition, or 126 K (24%; +37 K) with graphite, against 86 K. Temperatures outside 50 to 650 °C count as those ends, and without graphite 9 of the 15 precursors didn't decompose below 650 °C. Most of the processes that grew the metal burn the ligands of Ru, Rh or Ir, and none confirms the model's growth from a chloride, or of a silicide or an aluminide. The model also missed our pass mark on published processes for Co, Cu, Ni, Pt, W and four nitrides, with no silicide or aluminide among them. They were listed beforehand, but the model was then changed after runs on closely related cycles, and a few weren't calculated. In rev-vdW-DF2 it grew the metal in 13 of 15 that did (7 if every adsorbate crowds every other, and 4 in RPBE), though two of those were only a Cu precursor's own decomposition. The count stayed at 13 until more of nitrogen's steps were added, which made it 14, but that came after these results had been seen, so the gain is no test. It grew the metal in just 2 of 12 more that had been set aside as poorer tests. It grew a conducting nitride in 2 of 10 that did, and only from 450 °C. Of 28 that gave an oxide, another nitride or nothing, it wrongly grew the conductor in 11 (4 with that crowding), and nothing in 14. With O₂ or O₃ as the only co-reactant, all 12 processes of Co, Cu, Ni and W really gave oxides, but it gave the metal in 7. It was off by a mean 122 K (23% of the absolute temperature; +89 K with its sign) in 11 lowest reported temperatures of growth, most of all on the nitrides, against 79 K for guessing their median. In 11 temperatures of decomposition, many only bounds and none on Cu or Ni, it was off by 264 K (51%; +264 K), or 135 K (26%; +84 K) with graphite, against 66 K. Those figures count as 650 °C the 2 that didn't grow below that, and the 7 that didn't decompose (1 with graphite)."], "members": [{"member": "Si2H6", "note": "Any metal from the precursor by itself grows at this compound face's rates, though it would soon cover the face, so such growth may be false. The precursor's carbon has no sink in the model's main runs, so any that stays shuts the face, and limits the growth by assumption. A lack of deposition by the precursor alone, or a window's upper end, is therefore no sign that it's stable. In the other limit, if its carbon can also become graphite with no barrier, which may be too easy, the precursor alone first goes on depositing at 600 °C in rev-vdW-DF2. Only bare C atoms and chains become graphite, so any other fragments can jam the face, and delay that by over 100 K. Near or below the simulated amounts of N* and Si*, DFT's layers rebuild the face or react, so their saturation is unsure, and a real face may go on reacting.", "rev-vdW-DF2": 0.0, "r²SCAN+rVV10": 0.0, "optB88-vdW": 0.0, "RPBE": 0.0}, {"member": "Si3H8", "note": "Any metal from the precursor by itself grows at this compound face's rates, though it would soon cover the face, so such growth may be false. The precursor's carbon has no sink in the model's main runs, so any that stays shuts the face, and limits the growth by assumption. A lack of deposition by the precursor alone, or a window's upper end, is therefore no sign that it's stable. In the other limit, if its carbon can also become graphite with no barrier, which may be too easy, the precursor alone first goes on depositing at 600 °C in rev-vdW-DF2. Only bare C atoms and chains become graphite, so any other fragments can jam the face, and delay that by over 100 K. Near or below the simulated amounts of N* and Si*, DFT's layers rebuild the face or react, so their saturation is unsure, and a real face may go on reacting.", "rev-vdW-DF2": 0.0, "r²SCAN+rVV10": 0.0, "optB88-vdW": 0.0, "RPBE": 0.0}, {"member": "SiCl4 and then H2", "note": "Any metal from the precursor by itself grows at this compound face's rates, though it would soon cover the face, so such growth may be false. The precursor's carbon has no sink in the model's main runs, so any that stays shuts the face, and limits the growth by assumption. A lack of deposition by the precursor alone, or a window's upper end, is therefore no sign that it's stable. In the other limit, if its carbon can also become graphite with no barrier, which may be too easy, the precursor alone first goes on depositing at 600 °C in rev-vdW-DF2. Only bare C atoms and chains become graphite, so any other fragments can jam the face, and delay that by over 100 K. Near or below the simulated amounts of N*, DFT's layers rebuild the face or react, so their saturation is unsure, and a real face may go on reacting.", "rev-vdW-DF2": 0.0, "r²SCAN+rVV10": 0.0, "optB88-vdW": 0.0, "RPBE": 0.0}, {"member": "SiH2Cl2", "note": "Any metal from the precursor by itself grows at this compound face's rates, though it would soon cover the face, so such growth may be false. The precursor's carbon has no sink in the model's main runs, so any that stays shuts the face, and limits the growth by assumption. A lack of deposition by the precursor alone, or a window's upper end, is therefore no sign that it's stable. In the other limit, if its carbon can also become graphite with no barrier, which may be too easy, the precursor alone first goes on depositing at 600 °C in rev-vdW-DF2. Only bare C atoms and chains become graphite, so any other fragments can jam the face, and delay that by over 100 K. Near or below the simulated amounts of N* and Si*, DFT's layers rebuild the face or react, so their saturation is unsure, and a real face may go on reacting.", "rev-vdW-DF2": 0.0, "r²SCAN+rVV10": 0.0, "optB88-vdW": 0.0, "RPBE": 0.0}, {"member": "SiH2I2", "note": "Any metal from the precursor by itself grows at this compound face's rates, though it would soon cover the face, so such growth may be false. The precursor's carbon has no sink in the model's main runs, so any that stays shuts the face, and limits the growth by assumption. A lack of deposition by the precursor alone, or a window's upper end, is therefore no sign that it's stable. In the other limit, if its carbon can also become graphite with no barrier, which may be too easy, the precursor alone first goes on depositing at 600 °C in rev-vdW-DF2. Only bare C atoms and chains become graphite, so any other fragments can jam the face, and delay that by over 100 K. Near or below the simulated amounts of N* and Si*, DFT's layers rebuild the face or react, so their saturation is unsure, and a real face may go on reacting.", "rev-vdW-DF2": 0.0, "r²SCAN+rVV10": 0.0, "optB88-vdW": 0.0, "RPBE": 0.0}, {"member": "SiH3CH3", "note": "Any metal from the precursor by itself grows at this compound face's rates, though it would soon cover the face, so such growth may be false. The precursor's carbon has no sink in the model's main runs, so any that stays shuts the face, and limits the growth by assumption. A lack of deposition by the precursor alone, or a window's upper end, is therefore no sign that it's stable. In the other limit, if its carbon can also become graphite with no barrier, which may be too easy, the precursor alone first goes on depositing at 600 °C in rev-vdW-DF2. Only bare C atoms and chains become graphite, so any other fragments can jam the face, and delay that by over 100 K. Near or below the simulated amounts of N* and Si*, DFT's layers rebuild the face or react, so their saturation is unsure, and a real face may go on reacting.", "rev-vdW-DF2": 0.0, "r²SCAN+rVV10": 0.0, "optB88-vdW": 0.0, "RPBE": 0.0}, {"member": "SiH3Cl", "note": "Any metal from the precursor by itself grows at this compound face's rates, though it would soon cover the face, so such growth may be false. The precursor's carbon has no sink in the model's main runs, so any that stays shuts the face, and limits the growth by assumption. A lack of deposition by the precursor alone, or a window's upper end, is therefore no sign that it's stable. In the other limit, if its carbon can also become graphite with no barrier, which may be too easy, the precursor alone first goes on depositing at 600 °C in rev-vdW-DF2. Only bare C atoms and chains become graphite, so any other fragments can jam the face, and delay that by over 100 K. Near or below the simulated amounts of N* and Si*, DFT's layers rebuild the face or react, so their saturation is unsure, and a real face may go on reacting.", "rev-vdW-DF2": 0.0, "r²SCAN+rVV10": 0.0, "optB88-vdW": 0.0, "RPBE": 0.0}, {"member": "SiH3N(CH3)2", "note": "Any metal from the precursor by itself grows at this compound face's rates, though it would soon cover the face, so such growth may be false. At 350 to 425 °C in rev-vdW-DF2; 375 to 450 °C in r²SCAN+rVV10; 350 to 425 °C in optB88-vdW the deposit rises in step with the precursor's dose, though the precursor alone deposits almost nothing. That run has only the shared steps, and may crowd the precursor's own O, N or Si differently, so either result may be false. The precursor's carbon has no sink in the model's main runs, so any that stays shuts the face, and limits the growth by assumption. A lack of deposition by the precursor alone, or a window's upper end, is therefore no sign that it's stable. In the other limit, if its carbon can also become graphite with no barrier, which may be too easy, the precursor alone first goes on depositing at 600 °C in rev-vdW-DF2. Only bare C atoms and chains become graphite, so any other fragments can jam the face, and delay that by over 100 K. Near or below the simulated amounts of N* and Si*, DFT's layers rebuild the face or react, so their saturation is unsure, and a real face may go on reacting.", "rev-vdW-DF2": 0.0, "r²SCAN+rVV10": 0.0, "optB88-vdW": 0.0, "RPBE": 0.0}, {"member": "SiH4", "note": "Any metal from the precursor by itself grows at this compound face's rates, though it would soon cover the face, so such growth may be false. The precursor's carbon has no sink in the model's main runs, so any that stays shuts the face, and limits the growth by assumption. A lack of deposition by the precursor alone, or a window's upper end, is therefore no sign that it's stable. In the other limit, if its carbon can also become graphite with no barrier, which may be too easy, the precursor alone first goes on depositing at 600 °C in rev-vdW-DF2. Only bare C atoms and chains become graphite, so any other fragments can jam the face, and delay that by over 100 K. Near or below the simulated amounts of N* and Si*, DFT's layers rebuild the face or react, so their saturation is unsure, and a real face may go on reacting.", "rev-vdW-DF2": 0.0, "r²SCAN+rVV10": 0.0, "optB88-vdW": 0.0, "RPBE": 0.0}, {"member": "SiH4 and then H2", "note": "Any metal from the precursor by itself grows at this compound face's rates, though it would soon cover the face, so such growth may be false. The precursor's carbon has no sink in the model's main runs, so any that stays shuts the face, and limits the growth by assumption. A lack of deposition by the precursor alone, or a window's upper end, is therefore no sign that it's stable. In the other limit, if its carbon can also become graphite with no barrier, which may be too easy, the precursor alone first goes on depositing at 600 °C in rev-vdW-DF2. Only bare C atoms and chains become graphite, so any other fragments can jam the face, and delay that by over 100 K. Near or below the simulated amounts of N* and Si*, DFT's layers rebuild the face or react, so their saturation is unsure, and a real face may go on reacting.", "rev-vdW-DF2": 0.0, "r²SCAN+rVV10": 0.0, "optB88-vdW": 0.0, "RPBE": 0.0}, {"member": "SiHCl3 and then H2", "note": "Any metal from the precursor by itself grows at this compound face's rates, though it would soon cover the face, so such growth may be false. The precursor's carbon has no sink in the model's main runs, so any that stays shuts the face, and limits the growth by assumption. A lack of deposition by the precursor alone, or a window's upper end, is therefore no sign that it's stable. In the other limit, if its carbon can also become graphite with no barrier, which may be too easy, the precursor alone first goes on depositing at 600 °C in rev-vdW-DF2. Only bare C atoms and chains become graphite, so any other fragments can jam the face, and delay that by over 100 K. Near or below the simulated amounts of N*, DFT's layers rebuild the face or react, so their saturation is unsure, and a real face may go on reacting.", "rev-vdW-DF2": 0.0, "r²SCAN+rVV10": 0.0, "optB88-vdW": 0.0, "RPBE": 0.0}], "agreement": {"margin": 25.0, "all methods but RPBE": {"on_each_member's_sign": {"agree": 0, "disagree": 0, "too_close_to_tell": 11}, "on_each_pair's_order": {"agree": 0, "disagree": 0, "too_close_to_tell": 55}}, "all methods": {"on_each_member's_sign": {"agree": 0, "disagree": 0, "too_close_to_tell": 11}, "on_each_pair's_order": {"agree": 0, "disagree": 0, "too_close_to_tell": 55}}, "r²SCAN+rVV10 against rev-vdW-DF2": {"on_each_member's_sign": {"agree": 0, "disagree": 0, "too_close_to_tell": 11}, "on_each_pair's_order": {"agree": 0, "disagree": 0, "too_close_to_tell": 55}, "mean_difference": 0.0, "mean_absolute_difference_as_percent_of_the_mean_size": null, "mean_absolute_difference_in_changes_between_members_as_percent_of_their_mean_size": null}, "optB88-vdW against rev-vdW-DF2": {"on_each_member's_sign": {"agree": 0, "disagree": 0, "too_close_to_tell": 11}, "on_each_pair's_order": {"agree": 0, "disagree": 0, "too_close_to_tell": 55}, "mean_difference": 0.0, "mean_absolute_difference_as_percent_of_the_mean_size": null, "mean_absolute_difference_in_changes_between_members_as_percent_of_their_mean_size": null}, "RPBE against rev-vdW-DF2": {"on_each_member's_sign": {"agree": 0, "disagree": 0, "too_close_to_tell": 11}, "on_each_pair's_order": {"agree": 0, "disagree": 0, "too_close_to_tell": 55}, "mean_difference": 0.0, "mean_absolute_difference_as_percent_of_the_mean_size": null, "mean_absolute_difference_in_changes_between_members_as_percent_of_their_mean_size": null}}}]}